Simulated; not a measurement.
{"reaction": "VCl4 + Si2H6 → V(SiH3)Cl3 + SiH3Cl", "what": "Silylation in the gas: Cl on V changes places with SiH3 on the Si of Si2H6.", "about": "One reaction of two uncharged molecules in the gas. The first is a precursor for atomic layer or chemical vapour deposition, a fragment of one or the product of its earlier exchanges, and the other a co-reactant, etchant, by-product or radical that it may meet. Such reactions run where doses overlap, and are only analogues of those on a surface. The reaction was listed by rule, so the same pair may react faster in another way, and its molecules may never have been made. Each is taken as a monomer, though some, such as BH3 and many of Al's, dimerise. Formulas show which atoms are joined, and no multiple bonds.", "method": {"program": "PySCF 2.15.1, in Gaussian basis sets with density fitting. Elements beyond Kr have scalar-relativistic core potentials, and lighter ones no relativity.", "search": "The learned potential OrbMol-v2 searched each molecule's shapes, conformers and spins. It sought the path from random guesses with the bonds half made, and by drawing the free molecules together, and followed each saddle down on both sides. Isomers of one complex are taken to interconvert freely.", "structures": "The lowest few forms of each molecule and the lowest path's saddles were relaxed in ωB97X-D3(BJ), in def2-TZVP with def2-SVP on C and H. So were that path's intermediates, and the reactants' complex and the deepest one where the potential binds them by over 34 kJ/mol, in one whole spin. That functional also gave the harmonic vibrations (by finite differences), the dipoles, the Mayer bond orders and the Hirshfeld charges, whose free atoms are spherical, spin-restricted Hartree–Fock ones.", "energies": "Single points on those structures in def2-TZVPD, with no counterpoise correction. ωB97M-V is the main method, and each molecule has the spin that is lowest in it. Open shells are unrestricted, and so is a singlet saddle, pair's complex or molecule with a partly filled d shell, where ωB97X-D3(BJ) finds that lower. Those states were tested for stability only in that functional, from which the others start. The d⁰ molecules of Cr, Ru and Os were tested too, unless a doubt says otherwise, but are taken as open shells only where all four functionals prefer that by 8 kJ/mol or more, since exact exchange favours it. Other singlet molecules are restricted and untested. r²SCAN has no exact exchange, and usually puts barriers too low. Spin–orbit coupling is left out, but for the levels of free O, OH and halogen atoms, which are from separate first-order PBE0 runs in our DFT code.", "CCSD(T)": "On restricted Hartree–Fock orbitals with a frozen core, in def2-TZVPP, plus MP2's change on going to def2-QZVPP. It isn't extrapolated to a complete basis. Transition metals' outer s and p shells, and the d shells of Ga to Br and In to I, are correlated in these valence bases with no counterpoise correction, which overbinds their saddles and complexes (by up to 26 kJ/mol, or 39%, in a few tests in MP2).", "thermal_terms": "Ideal gases at 1 bar, of rigid rotors with unscaled harmonic vibrations, each in one conformer. The entropy of modes under about 100 cm⁻¹ is damped by Grimme's formula. All the methods share these terms."}, "known_errors": ["Against measurements on small molecules, ωB97M-V missed three of our five marks. Its reaction enthalpies are off by 7 kJ/mol on average (8%) in 27 cases with no transition metal, which passed, and by 20 (24%) in 14 with one, which missed. Its 16 rates of abstraction are off threefold on average, which passed. Its 12 other rates are off twentyfold, and their changes between like cases by 106%, which missed. The worst are its only two of transition metals: Ti(NMe2)4 with NH3 is ten million times too slow, for no known reason, and Fe(CO)4 with H2, which changes spin, 20,000 times too fast. Its 20 activation energies are off by 7 kJ/mol (42%), which missed. In that order CCSD(T), which lacks that Ti case, is off by 6%, 16%, elevenfold, eightfold and 21%. Four more cases have no calculated rate. Nearly all the rates are of silanes and germanes, and none is of Mo, W, Ru, Rh or Ir, nor of an exchange between centres, a silylation, an addition to an oxo or a transfer of O.", "In 47 random cases with a rate, most of them small, a separate search from other random starts gave one over ten times higher in 1 (2%), by 300,000 times, and over ten times lower in 2.", "DFT refines only the potential's lowest saddle for a stage, unless that fails. "], "molecules": {"VCl4": {"spin": "doublet", "reacting_bonds": ["V–Cl 2.12 Å, order 1.20"], "charges_e": ["V +0.34"], "dipole_D": 0.0, "symmetry_number": 12}, "Si2H6": {"spin": "singlet", "reacting_bonds": ["Si–Si 2.33 Å, order 0.95"], "charges_e": ["Si +0.20"], "dipole_D": 0.0, "symmetry_number": 6}, "V(SiH3)Cl3": {"spin": "doublet", "reacting_bonds": ["V–Si 2.44 Å, order 0.93"], "charges_e": ["V +0.27"], "dipole_D": 0.92, "symmetry_number": 3}, "SiH3Cl": {"spin": "singlet", "reacting_bonds": ["Si–Cl 2.05 Å, order 1.13"], "charges_e": ["Si +0.34"], "dipole_D": 1.34, "symmetry_number": 3}}, "reaction_enthalpy_at_298_K_kJ_mol": {"ωB97M-V": -0.3, "PW6B95-D3(BJ)": 16.7, "PBE0-D3(BJ)": 23.4, "r²SCAN-D4": 39.9, "CCSD(T)": 13.9, "range": "40.2 kJ/mol, 213% of their mean size", "signs": "too near zero to tell"}, "of_which_zero_point_kJ_mol": 1.3, "reaction_entropy_at_298_K_J_mol_K": 17.1, "ωB97M-V_reaction_free_energy_at_1_bar_kJ_mol": {"100 °C": -6.3, "200 °C": -7.3, "300 °C": -8.2, "400 °C": -9.0}, "paths": [{"whole_spin": "doublet", "tries": 192, "path": "The lowest found, which DFT didn't confirm whole, so it has no rate. A lower one may exist.", "stages": [{"no_saddle_in_DFT": "The potential has one between the reactants' complex and the products' complex. DFT converged one from it, but its descents didn't reach those minima.", "electronic_energy_of_the_potentials_saddle_over_the_free_reactants_kJ_mol": {"ωB97M-V": 129.1, "PW6B95-D3(BJ)": 116.9, "PBE0-D3(BJ)": 128.2, "r²SCAN-D4": 140.1, "range": "23.2 kJ/mol, 18% of their mean size", "signs": "agree"}}]}], "run_times": ["search over shapes, conformers and spins, with the learned potential OrbMol-v2, 4 runs (5 to 8 atoms): 12 to 19 s each on 4 vCPUs (AMD EPYC, Intel Xeon).", "ωB97X-D3(BJ) relaxations and vibrations, and single points in four functionals, in PySCF, 2 runs (5 to 8 atoms): 1,473 to 2,372 s each on 16 vCPUs (AMD EPYC, Intel Xeon).", "ωB97X-D3(BJ) relaxations and vibrations, and single points in four functionals, in PySCF, 2 runs (5 to 8 atoms): 37 to 60 s each on 4 vCPUs (AMD EPYC).", "search for a reaction's path, with the learned potential OrbMol-v2, 2 runs (13 atoms): 352 to 371 s each on 16 vCPUs (AMD EPYC, Intel Xeon).", "ωB97X-D3(BJ) saddle search and vibrations, and single points in four functionals, in PySCF (13 atoms): 26,737 s on 8 vCPUs (AMD EPYC).", "CCSD(T) in a triple-zeta basis, and MP2 in that and a quadruple-zeta one, in PySCF, 2 runs (5 to 8 atoms): 1,259 to 2,469 s each on 16 vCPUs (AMD EPYC, Intel Xeon).", "CCSD(T) in a triple-zeta basis, and MP2 in that and a quadruple-zeta one, in PySCF, 2 runs (5 to 8 atoms): 24 to 59 s each on 4 vCPUs (AMD EPYC)."]}